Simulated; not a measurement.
{"series": "Local modes of N on a site of O paired with another defect, in bixbyite In₂O₃", "what_changes": "the partner, with the pair's charge", "about": "These values are gathered from the members' own records, and the series may have further members that aren't given here. A pair of members is compared in the methods that have both. The methods disagree on it if two put it in opposite orders, each by more than any stated margin, and it's otherwise too close to tell if one is within that margin. Signs are counted likewise. A percentage is null where the mean size is within the margin. Agreement between methods doesn't show that they're right.", "quantities": [{"quantity": "the harmonic wavenumber of the highest local vibrational mode of the defect's light atoms and their neighbours, in cm⁻¹", "methods_and_checks": ["Plane-wave PAW DFT in VASP, by finite displacements, in cells of 64 to 224 sites. Each method relaxes the defect itself, on one fixed lattice. A mode counts as local only outside the host's phonon bands, so a defect with none may still vibrate faster than one whose mode lies in a gap between them. Another method's value is for the mode that is highest in r²SCAN, though it may not be that method's own highest. It's r²SCAN's value times their ratio, which may be from a smaller cell or fewer k-points. A small v is a vacancy. For modes of heavier atoms, r²SCAN passed a check against 45 measured lines in semiconductors, with none in an oxide. It found no mode for one. Its harmonic values of the rest were 2.0% off on average and 9% at worst, and its changes between defects in one host were 8% off, with the right sign in 269 of the 270 that were over 3%. HSE06 was about 2% off, and PBEsol and RPBE 3 to 4% too low."], "members": [{"member": "N_O–v_In(+2)", "note": "In r²SCAN it lies 111% above the host's phonon bands. The light atom with the largest share is N (50%), which is nearest to O at 1.25 Å and O at 1.27 Å.", "r²SCAN": 1325.0, "HSE06": 1417.0, "PBEsol": 1294.0, "RPBE": 1276.0}, {"member": "N_O–v_In(+4)", "note": "In r²SCAN it lies 137% above the host's phonon bands. The light atom with the largest share is N (71%), which is nearest to O at 1.23 Å and O at 1.24 Å.", "r²SCAN": 1491.0, "HSE06": 1574.0, "PBEsol": 1478.0, "RPBE": 1448.0}, {"member": "N_O–v_In(0)", "note": "In r²SCAN it lies 131% above the host's phonon bands. The light atom with the largest share is N (55%), which is nearest to O at 1.25 Å and In at 2.52 Å.", "r²SCAN": 1453.0, "HSE06": 1555.0, "PBEsol": 1467.0, "RPBE": 1433.0}, {"member": "N_O–v_O(+1)", "note": "In r²SCAN it lies 8% above the host's phonon bands. The light atom with the largest share is N (81%), which is nearest to In at 2.10 Å and In at 2.11 Å.", "r²SCAN": 678.0, "HSE06": 688.0, "PBEsol": 657.0, "RPBE": 674.0}, {"member": "N_O–N_O(+1)", "note": "In r²SCAN it lies 59% above the host's phonon bands. The light atom with the largest share is N (50%), which is nearest to N at 1.41 Å and In at 2.22 Å.", "r²SCAN": 997.0, "HSE06": 1075.0, "PBEsol": 999.0, "RPBE": 986.0}, {"member": "N_O–N_O(+2)", "note": "In r²SCAN it lies 117% above the host's phonon bands. The light atom with the largest share is N (50%), which is nearest to N at 1.29 Å and In at 2.25 Å.", "r²SCAN": 1361.0, "HSE06": 1444.0, "PBEsol": 1333.0, "RPBE": 1328.0}, {"member": "N_O–N_O(+3)", "note": "In r²SCAN it lies 191% above the host's phonon bands. The light atom with the largest share is N (50%), which is nearest to N at 1.18 Å and In at 2.41 Å.", "r²SCAN": 1827.0, "PBEsol": 1779.0, "RPBE": 1761.0}, {"member": "F_O–N_O(0)", "note": "In r²SCAN it lies 7% above the host's phonon bands. The light atom with the largest share is N (81%), which is nearest to In at 2.12 Å and In at 2.13 Å.", "r²SCAN": 675.0, "HSE06": 678.0, "PBEsol": 653.0, "RPBE": 675.0}, {"member": "Mg_In–N_O(+1)", "note": "In r²SCAN it lies 61% above the host's phonon bands. The light atom with the largest share is N (56%), which is nearest to O at 1.38 Å and Mg at 2.29 Å.", "r²SCAN": 1009.0, "HSE06": 1109.0, "PBEsol": 1028.0, "RPBE": 993.0}, {"member": "Mg_In–N_O(+2)", "note": "In r²SCAN it lies 123% above the host's phonon bands. The light atom with the largest share is N (54%), which is nearest to O at 1.26 Å and Mg at 2.30 Å.", "r²SCAN": 1401.0, "HSE06": 1515.0, "PBEsol": 1386.0, "RPBE": 1356.0}, {"member": "Al_In–N_O(+2)", "note": "In r²SCAN it lies 63% above the host's phonon bands. The light atom with the largest share is N (52%), which is nearest to O at 1.38 Å and Al at 1.90 Å.", "r²SCAN": 1024.0, "HSE06": 1118.0, "PBEsol": 1054.0, "RPBE": 1007.0}, {"member": "Al_In–N_O(0)", "note": "In r²SCAN it lies 2% above the host's phonon bands, but so near them that the longest longitudinal optical waves, which the cell lacks, may reach it. The light atom with the largest share is N (54%), which is nearest to Al at 2.01 Å and In at 2.16 Å.", "r²SCAN": 638.0, "HSE06": 639.0, "PBEsol": 614.0, "RPBE": 637.0}, {"member": "N_O–Si_In(+3)", "note": "In r²SCAN it lies 71% above the host's phonon bands. The light atom with the largest share is N (54%), which is nearest to O at 1.37 Å and Si at 1.78 Å.", "r²SCAN": 1073.0, "HSE06": 1156.0, "PBEsol": 1092.0, "RPBE": 1062.0}, {"member": "N_O–Si_In(+4)", "note": "In r²SCAN it lies 58% above the host's phonon bands. The light atom with the largest share is N (63%), which is nearest to O at 1.44 Å and O at 1.49 Å.", "r²SCAN": 992.0, "HSE06": 1054.0, "PBEsol": 982.0, "RPBE": 962.0}, {"member": "N_O–Si_In(0)", "note": "In r²SCAN it lies 40% above the host's phonon bands. The light atom with the largest share is N (76%), which is nearest to Si at 1.72 Å and In at 2.20 Å. Its form may be metastable in r²SCAN.", "r²SCAN": 878.0, "HSE06": 877.0, "PBEsol": 842.0, "RPBE": 869.0}, {"member": "N_O–Ti_In(+2)", "note": "In r²SCAN it lies 27% above the host's phonon bands. The light atom with the largest share is N (55%), which is nearest to O at 1.51 Å and Ti at 1.92 Å.", "r²SCAN": 800.0, "HSE06": 869.0, "PBEsol": 819.0, "RPBE": 796.0}, {"member": "N_O–Ti_In(+3)", "note": "In r²SCAN it lies 70% above the host's phonon bands. The light atom with the largest share is N (53%), which is nearest to O at 1.36 Å and Ti at 1.98 Å.", "r²SCAN": 1068.0, "HSE06": 1166.0, "PBEsol": 1080.0, "RPBE": 1045.0}, {"member": "N_O–Ti_In(0)", "note": "In r²SCAN it lies 22% above the host's phonon bands. The light atom with the largest share is N (76%), which is nearest to Ti at 1.85 Å and In at 2.22 Å. Its form may be metastable in r²SCAN.", "r²SCAN": 769.0, "HSE06": 781.0, "PBEsol": 741.0, "RPBE": 762.0}, {"member": "N_O–Zn_In(+1)", "note": "In r²SCAN it lies 58% above the host's phonon bands. The light atom with the largest share is N (55%), which is nearest to O at 1.39 Å and Zn at 2.25 Å.", "r²SCAN": 994.0, "HSE06": 1099.0, "PBEsol": 1003.0, "RPBE": 971.0}, {"member": "N_O–Zn_In(+2)", "note": "In r²SCAN it lies 120% above the host's phonon bands. The light atom with the largest share is N (53%), which is nearest to O at 1.26 Å and Zn at 2.15 Å.", "r²SCAN": 1384.0, "HSE06": 1502.0, "PBEsol": 1377.0, "RPBE": 1343.0}, {"member": "N_O–Zn_In(+3)", "note": "In r²SCAN it lies 79% above the host's phonon bands. The light atom with the largest share is N (56%), which is nearest to O at 1.34 Å and O at 1.35 Å.", "r²SCAN": 1125.0, "HSE06": 1224.0, "PBEsol": 1114.0, "RPBE": 1071.0}, {"member": "N_O–Zn_In(+4)", "note": "In r²SCAN it lies 113% above the host's phonon bands. The light atom with the largest share is N (54%), which is nearest to O at 1.25 Å and O at 1.25 Å.", "r²SCAN": 1339.0, "HSE06": 1469.0, "PBEsol": 1325.0, "RPBE": 1277.0}, {"member": "N_O–Zn_In(-1)", "note": "In r²SCAN it lies 8% above the host's phonon bands. The light atom with the largest share is N (83%), which is nearest to In at 2.11 Å and In at 2.16 Å.", "r²SCAN": 680.0, "HSE06": 680.0, "PBEsol": 646.0, "RPBE": 671.0}, {"member": "Ga_In–N_O(+2)", "note": "In r²SCAN it lies 67% above the host's phonon bands. The light atom with the largest share is N (51%), which is nearest to O at 1.37 Å and Ga at 1.92 Å.", "r²SCAN": 1051.0, "HSE06": 1144.0, "PBEsol": 1084.0, "RPBE": 1041.0}, {"member": "Ga_In–N_O(+3)", "note": "In r²SCAN it lies 127% above the host's phonon bands. The light atom with the largest share is N (53%), which is nearest to O at 1.25 Å and Ga at 2.05 Å.", "r²SCAN": 1425.0, "HSE06": 1547.0, "PBEsol": 1412.0, "RPBE": 1371.0}, {"member": "Ga_In–N_O(-1)", "note": "In r²SCAN it lies 11% above the host's phonon bands. The light atom with the largest share is N (82%), which is nearest to Ga at 1.98 Å and In at 2.11 Å.", "r²SCAN": 695.0, "HSE06": 696.0, "PBEsol": 671.0, "RPBE": 690.0}, {"member": "Ga_In–N_O(0)", "note": "In r²SCAN no such mode was found."}, {"member": "Ge_In–N_O(+3)", "note": "In r²SCAN it lies 73% above the host's phonon bands. The light atom with the largest share is N (52%), which is nearest to O at 1.36 Å and Ge at 1.87 Å.", "r²SCAN": 1084.0, "HSE06": 1175.0, "PBEsol": 1105.0, "RPBE": 1072.0}, {"member": "Ge_In–N_O(0)", "note": "In r²SCAN it lies 13% above the host's phonon bands. The light atom with the largest share is N (80%), which is nearest to Ge at 1.92 Å and In at 2.15 Å.", "r²SCAN": 707.0, "HSE06": 713.0, "PBEsol": 680.0, "RPBE": 702.0}, {"member": "N_O–Zr_In(0)", "note": "In r²SCAN it lies 13% above the host's phonon bands. The light atom with the largest share is N (72%), which is nearest to Zr at 2.07 Å and In at 2.13 Å.", "r²SCAN": 708.0, "HSE06": 711.0, "PBEsol": 686.0, "RPBE": 707.0}, {"member": "Mo_In–N_O(+1)", "note": "In r²SCAN it lies 38% above the host's phonon bands. The light atom with the largest share is N (85%), which is nearest to Mo at 1.78 Å and In at 2.24 Å.", "r²SCAN": 867.0, "HSE06": 912.0, "RPBE": 833.0}, {"member": "Mo_In–N_O(+2)", "note": "In r²SCAN it lies 46% above the host's phonon bands. The light atom with the largest share is N (84%), which is nearest to Mo at 1.75 Å and In at 2.36 Å.", "r²SCAN": 920.0, "HSE06": 963.0, "PBEsol": 889.0, "RPBE": 901.0}, {"member": "N_O–Sn_In(+1)", "note": "In r²SCAN it lies 4% above the host's phonon bands, but so near them that the longest longitudinal optical waves, which the cell lacks, may reach it. The light atom with the largest share is N (59%), which is nearest to Sn at 2.12 Å and In at 2.17 Å.", "r²SCAN": 654.0, "HSE06": 658.0, "PBEsol": 627.0, "RPBE": 645.0}, {"member": "N_O–Sn_In(0)", "note": "In r²SCAN it lies 13% above the host's phonon bands. The light atom with the largest share is N (83%), which is nearest to Sn at 2.07 Å and In at 2.13 Å.", "r²SCAN": 711.0, "HSE06": 712.0, "PBEsol": 686.0, "RPBE": 704.0}, {"member": "Hf_In–N_O(0)", "note": "In r²SCAN it lies 14% above the host's phonon bands. The light atom with the largest share is N (72%), which is nearest to Hf at 2.07 Å and In at 2.13 Å.", "r²SCAN": 718.0, "HSE06": 718.0, "PBEsol": 697.0, "RPBE": 715.0}, {"member": "N_O–W_In(+2)", "note": "In r²SCAN it lies 47% above the host's phonon bands. The light atom with the largest share is N (85%), which is nearest to W at 1.80 Å and In at 2.32 Å.", "r²SCAN": 921.0, "HSE06": 947.0, "PBEsol": 891.0, "RPBE": 906.0}], "agreement": {"margin": 10.0, "all methods": {"on_each_member's_sign": {"agree": 35, "disagree": 0}, "on_each_pair's_order": {"agree": 563, "disagree": 3, "too_close_to_tell": 29}}, "RPBE against r²SCAN": {"on_each_member's_sign": {"agree": 35, "disagree": 0}, "on_each_pair's_order": {"agree": 575, "disagree": 0, "too_close_to_tell": 20}, "mean_difference": -21.5, "mean_absolute_difference_as_percent_of_the_mean_size": 2.1, "mean_absolute_difference_in_changes_between_members_as_percent_of_their_mean_size": 6.2}, "HSE06 against r²SCAN": {"on_each_member's_sign": {"agree": 34, "disagree": 0}, "on_each_pair's_order": {"agree": 539, "disagree": 2, "too_close_to_tell": 20}, "mean_difference": 57.9, "mean_absolute_difference_as_percent_of_the_mean_size": 5.9, "mean_absolute_difference_in_changes_between_members_as_percent_of_their_mean_size": 16.8}, "PBEsol against r²SCAN": {"on_each_member's_sign": {"agree": 34, "disagree": 0}, "on_each_pair's_order": {"agree": 542, "disagree": 0, "too_close_to_tell": 19}, "mean_difference": -11.3, "mean_absolute_difference_as_percent_of_the_mean_size": 2.1, "mean_absolute_difference_in_changes_between_members_as_percent_of_their_mean_size": 6.9}}}]}